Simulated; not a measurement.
{"material": "amorphous Si₈₆Y₁₄ oxynitride with 9% N", "family": "silicate, aluminate and oxynitride glasses", "design": {"Al": 0, "Mg": 0, "Sr": 0, "La": 0, "Y": 14, "Sc": 0, "Ta": 0, "Ti": 0, "nitrogen": 9}, "nominal_atomic_percent": {"Si": 30.21, "Y": 4.92, "O": 59.03, "N": 5.84}, "method": "One small cell of this glass, which a learned potential quenched from the melt. r²SCAN in the DFT code relaxed the atoms without spin, in a cell whose volume the potential had set, and HSE06 was run on the result. A gap lies between a cell's highest filled and lowest empty levels at Γ, so tail and defect states count. The formation energy is from the elements' crystals and O₂ and N₂ molecules, with no correction. The quench is many orders of magnitude faster than any real melt's, and the glass has no hydrogen or pores, so a deposited film may be denser or lighter. This composition may crystallise, unmix or lose nitrogen when it is really melted.", "check_against_measurements": "None of these values has been checked against measurements.", "atoms_in_the_cell": {"N": 5, "O": 47, "Si": 25, "Y": 3}, "shows_crystalline_order": false, "formation_energy_ev_per_atom": -2.73, "r2scan_gap_ev": 3.732, "hse06_gap_ev": 4.67, "relaxation": {"converged": true, "steps": 9, "energy_change_ev": -0.111, "largest_force_left_ev_per_angstrom": 0.025}, "structure_from_the_learned_potential": {"cubic_cell_side_angstrom": 10.428, "positions_angstrom": {"N": [[5.16, 4.479, 0.958], [5.475, 6.188, 3.26], [9.332, 6.507, 9.438], [5.505, 1.186, 5.136], [9.164, 2.397, 1.165]], "O": [[7.392, 1.968, 7.096], [6.83, 7.434, 5.373], [0.543, 1.104, 10.05], [2.363, 10.08, 3.909], [9.77, 8.208, 6.617], [4.937, 8.489, 6.884], [7.89, 7.883, 3.102], [5.496, 8.899, 3.473], [1.305, 6.268, 0.076], [9.695, 2.95, 6.205], [9.473, 6.237, 4.287], [8.29, 1.244, 4.782], [1.884, 9.3, 6.427], [3.634, 3.05, 9.225], [4.55, 9.406, 0.992], [2.004, 8.895, 1.673], [2.95, 5.03, 2.817], [1.414, 2.266, 7.827], [3.095, 2.071, 4.065], [2.893, 7.543, 3.783], [1.178, 1.347, 2.171], [7.317, 3.637, 9.999], [0.259, 8.475, 3.676], [3.5, 3.736, 6.958], [3.685, 0.961, 7.454], [7.334, 7.543, 7.834], [9.338, 2.666, 8.775], [9.88, 7.292, 1.647], [0.554, 1.372, 4.657], [1.118, 3.656, 10.076], [7.746, 0.899, 9.94], [8.025, 4.594, 7.298], [1.383, 7.071, 7.83], [3.186, 5.621, 9.011], [9.589, 3.308, 3.601], [7.796, 8.744, 10.086], [6.739, 6.349, 10.181], [7.522, 4.411, 2.391], [5.355, 3.438, 3.512], [6.961, 10.174, 1.714], [5.563, 4.765, 8.576], [9.931, 4.865, 1.376], [9.499, 10.184, 1.231], [4.831, 0.981, 2.567], [2.867, 8.216, 9.681], [7.149, 9.878, 6.415], [3.72, 6.956, 1.341]], "Si": [[8.273, 2.394, 10.146], [5.881, 4.604, 2.493], [0.853, 8.29, 6.935], [0.596, 2.475, 9.184], [10.086, 6.22, 0.446], [3.048, 2.334, 7.786], [10.364, 1.132, 1.14], [4.76, 1.983, 3.876], [9.607, 2.201, 4.773], [2.134, 6.848, 9.228], [4.04, 4.41, 8.334], [5.464, 9.987, 2.211], [9.016, 3.805, 2.174], [7.867, 7.261, 9.42], [3.296, 8.432, 0.805], [1.805, 8.666, 3.275], [9.478, 7.414, 3.207], [8.021, 10.052, 0.526], [6.436, 7.546, 3.748], [6.506, 8.415, 6.706], [1.8, 1.19, 3.672], [3.754, 6.402, 2.915], [8.516, 3.103, 7.284], [7.011, 0.984, 5.814], [6.189, 4.822, 10.107]], "Y": [[2.814, 4.456, 0.762], [8.745, 6.318, 6.322], [3.872, 10.021, 5.889]]}}, "structure_relaxed_by_dft": {"cubic_cell_side_angstrom": 10.428, "positions_angstrom": {"N": [[5.19, 4.47, 0.961], [5.487, 6.18, 3.268], [9.332, 6.562, 9.426], [5.489, 1.159, 5.145], [9.163, 2.391, 1.156]], "O": [[7.387, 2.005, 7.069], [6.843, 7.472, 5.361], [0.515, 1.06, 10.048], [2.356, 10.042, 3.925], [9.784, 8.201, 6.558], [4.939, 8.509, 6.863], [7.893, 7.866, 3.06], [5.503, 8.887, 3.444], [1.306, 6.257, 0.052], [9.703, 2.957, 6.179], [9.445, 6.218, 4.267], [8.275, 1.271, 4.755], [1.833, 9.439, 6.584], [3.613, 3.094, 9.246], [4.539, 9.386, 0.979], [2.006, 8.864, 1.664], [2.983, 5.001, 2.837], [1.426, 2.273, 7.862], [3.084, 2.034, 4.075], [2.898, 7.522, 3.775], [1.157, 1.296, 2.177], [7.349, 3.657, 10.003], [0.273, 8.434, 3.698], [3.525, 3.738, 6.962], [3.726, 1.004, 7.511], [7.331, 7.565, 7.82], [9.354, 2.677, 8.775], [9.91, 7.307, 1.635], [0.554, 1.342, 4.676], [1.132, 3.59, 10.166], [7.761, 0.9, 9.913], [8.077, 4.606, 7.31], [1.381, 7.094, 7.808], [3.194, 5.64, 8.979], [9.624, 3.295, 3.577], [7.753, 8.75, 10.09], [6.749, 6.354, 10.179], [7.524, 4.392, 2.416], [5.349, 3.411, 3.508], [6.938, 10.212, 1.703], [5.57, 4.768, 8.581], [9.883, 4.887, 1.354], [9.468, 10.17, 1.23], [4.795, 0.964, 2.562], [2.866, 8.208, 9.672], [7.167, 9.902, 6.428], [3.701, 6.924, 1.349]], "Si": [[8.282, 2.4, 10.14], [5.888, 4.584, 2.504], [0.831, 8.349, 6.965], [0.608, 2.46, 9.227], [10.082, 6.234, 0.426], [3.051, 2.362, 7.823], [10.341, 1.106, 1.14], [4.762, 1.957, 3.878], [9.611, 2.193, 4.759], [2.132, 6.845, 9.205], [4.056, 4.42, 8.332], [5.444, 9.976, 2.193], [9.019, 3.802, 2.162], [7.853, 7.279, 9.41], [3.295, 8.394, 0.795], [1.806, 8.637, 3.26], [9.481, 7.398, 3.187], [7.996, 10.06, 0.515], [6.45, 7.551, 3.73], [6.504, 8.448, 6.7], [1.791, 1.145, 3.677], [3.768, 6.381, 2.929], [8.534, 3.115, 7.277], [7.012, 0.991, 5.806], [6.204, 4.83, 10.105]], "Y": [[2.845, 4.467, 0.773], [8.716, 6.333, 6.286], [3.842, 10.061, 5.952]]}}, "run_times": ["a learned potential's quench at 7 K/ps in LAMMPS, 4 melts to a run, 4 runs (399 to 401 atoms): 3,589 to 6,549 s each on 4 vCPUs (AMD EPYC).", "a learned potential's quench of 6 small cells in LAMMPS (80 atoms): 354 s on 4 vCPUs (AMD EPYC).", "r²SCAN relaxation, 6 runs (77 to 82 atoms): 34 to 54 s each on 16 vCPUs (Intel Xeon).", "r²SCAN single point, 6 runs (77 to 82 atoms): 6 to 10 s each on 16 vCPUs (Intel Xeon).", "HSE06 single point, 6 runs (77 to 82 atoms): 14 to 32 s each on 16 vCPUs (Intel Xeon)."]}